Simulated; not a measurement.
{"property": "local vibrational modes of a defect", "host": "β-Ga₂O₃", "formula": "Ga2O3", "defect": "N on a site of O paired with Ti on a site of Ga", "symbol": "N_O–Ti_Ga", "charge": "0", "space_group_of_the_host": "C2/m", "series": ["Local modes of N on a site of O paired with another defect, in β-Ga₂O₃", "Local modes of N_O–Ti_Ga in β-Ga₂O₃, by charge", "Local modes of N_O–Ti_Ga(0) across hosts"], "method": "Every value is calculated by DFT, and not measured, in the plane-wave PAW program VASP 6.6.1, and is in the meta-GGA r²SCAN unless it's under another method's name. The cell has 80 sites, on the lattice of r²SCAN in our DFT code, with one mean-value k-point, a cutoff of 500 eV and the PAW files Ga_d_GW, N_GW_new, O_GW_new and Ti_sv_GW. Each run began with a rough one in PBEsol. The form and spin that it starts from were the lowest at this charge in HSE06, in a search of many sites, shapes and spins in our DFT code, on an earlier build, in which this charge is stable for some Fermi levels. That leaves out states whose carrier spreads into the host's bands. Such a search misses a lower form in about 4% of cases. r²SCAN relaxed that start, and moved the light atom (N#1) by ±0.02 Å along three axes. The other force constants began as the perfect supercell's in r²SCAN, with guessed springs for new bonds. Those that a local mode needs were then calculated, by further moves along it, until at least 95% of it lay along calculated moves. That analysis is by our own code. To compare methods, the screened hybrid HSE06 and the GGAs PBEsol and RPBE were each set to relax the defect in that cell, and to move it there along the highest of those modes, up to three (only the highest of a degenerate set), allowing for a small change in their shape. All keep that one lattice. Each method's own would change its values. There is no dispersion term, spin–orbit coupling, temperature or zero-point expansion of the lattice.", "lab_check": "For modes of heavier atoms, r²SCAN passed a check against 45 measured lines in semiconductors, with none in an oxide. It found no mode for one. Its harmonic values of the rest were 2.0% off on average and 9% at worst, and its changes between defects in one host were 8% off, with the right sign in 269 of the 270 that were over 3%. HSE06 was about 2% off, and PBEsol and RPBE 3 to 4% too low. Over both H and heavier atoms, 45 isotope shifts were 4.6% off. Most of the measured lines were read in abstracts, reviews and tables, and no mode in a gap of the host's bands was among them.", "known_error": "In 95 defects in oxides, nitrides and other crystals with wide gaps, a cell of about twice this size changed local modes by 0.5% on average and 2.6% at most, but for one that relaxed otherwise. A 2×2×2 k-mesh changed those of about 120 defects by 0.2% on average and 3% at most. Harder PAW files at 950 eV changed 115 defects' modes by 0.5% on average and 7% at most. Moving every atom changed three defects' by at most 0.2%. A mode near a band's edge can count as local in one cell and not in another, and one can be missed if it's weakly localised, above all in a gap, or if it lies mostly on a displaced neighbour. Under 1,000 cm⁻¹ HSE06's values, which come from its forces, are now and then rough. ", "definitions": "A local mode here lies outside the perfect crystal's phonon bands (over 1% above their top, or in a gap and 2.5% clear of them), and has at least 30% of its kinetic energy on the light atoms and their neighbours. The defect's other atoms may have modes of their own, which are given apart, and only where they were calculated and lie over 2% above the bands. The point group is that of the atoms within about 3 Å of the defect, to 0.05 Å. Modes that it makes degenerate are given as one, at their mean, since the cell's shape and its k-points can split them, and can lower the point group too. Wavenumbers are harmonic unless they're called anharmonic, and are for each element's commonest isotope. Whether a mode shows in infrared absorption or Raman scattering isn't calculated. A light atom's force constants and own wavenumbers are with every other atom held, along its three principal axes, and aren't lines of a spectrum. Its quartiles are those of the wavenumbers among which its kinetic energy along that axis is shared once all atoms move. Inside the host's bands these are rough, since they rest mostly on the perfect crystal's force constants, and are no sharp lines. A small v is a vacancy.", "structure_in_r²SCAN": {"shape": "One N lies on a 3-fold site of O, with 1 Ti at 1.79 Å and 2 Ga at 1.85 Å. One Ti lies on a 6-fold site of Ga, with 1 N at 1.79 Å and 5 O at 1.94 to 2.18 Å. Those two atoms are 1.79 Å apart.", "point_group": "Cs", "atoms_Å": {"N#1": "0.000 0.000 0.000", "Ti#2": "1.771 0.000 0.278", "Ga#3": "-1.033 -1.514 -0.276", "Ga#4": "-1.032 1.514 -0.277"}, "largest_force_left_eV/Å": 0.002}, "electrons_in_r²SCAN": {"net_spin_μB": 0, "least_gap_within_one_spin_at_the_k_point_eV": 3.14, "energies_of_other_net_spins_above_it_unrelaxed_eV": {"2 μB": 3.0}}, "top_of_the_host's_phonon_bands_in_r²SCAN": "809 cm⁻¹, from the force constants of a perfect cell of 170 sites. Those lack the long-range field of the longest longitudinal optical waves, which may lie higher, or in a gap. Without that field a gap among the optical bands can also close, and a mode in it then isn't listed.", "local_modes": [{"r²SCAN_wavenumber_cm⁻¹": 919, "degeneracy": 1, "lies": "14% above the host's phonon bands", "motion": "It mainly stretches Ti#2–N#1.", "shares_of_its_kinetic_energy": {"N#1": 0.81, "Ti#2": 0.09}, "moves_for_a_longest_of_1": {"N#1": "-0.98 0.00 -0.19", "Ti#2": "0.17 0.00 0.04"}, "changes_of_bonds_with_those_moves": {"N#1–Ti#2": 1.18, "N#1–Ga#4": -0.6, "N#1–Ga#3": -0.61}, "isotopes_in_r²SCAN": [{"change": "¹⁵N in place of ¹⁴N at N#1", "wavenumber_cm⁻¹": 894, "shift_cm⁻¹": -24.8}, {"change": "⁴⁶Ti in place of ⁴⁸Ti at Ti#2", "wavenumber_cm⁻¹": 921, "shift_cm⁻¹": 1.8}], "by_method_cm⁻¹": {"r²SCAN": 919, "HSE06": 935, "PBEsol": 896, "RPBE": 905}, "methods'_range_as_%_of_their_mean": 4.3}], "light_atoms_in_r²SCAN": [{"atom": "N#1", "neighbours_Å": {"Ti#2": 1.793, "Ga#4": 1.854, "Ga#3": 1.854}, "principal_axes": [{"axis": "-0.98 0.00 -0.19", "force_constant_eV/Å²": 37.2, "own_wavenumber_cm⁻¹": 850, "quartiles_cm⁻¹": [920, 920, 920]}, {"axis": "0.00 1.00 0.00", "force_constant_eV/Å²": 26.6, "own_wavenumber_cm⁻¹": 719, "quartiles_cm⁻¹": [730, 770, 770]}, {"axis": "0.19 0.00 -0.98", "force_constant_eV/Å²": 6.26, "own_wavenumber_cm⁻¹": 349, "quartiles_cm⁻¹": [270, 350, 380]}]}], "bonds_by_method_Å": {"N#1–Ti#2": {"r²SCAN": 1.793, "HSE06": 1.78, "PBEsol": 1.797, "RPBE": 1.796}}, "host_crystal": {"primitive_cell_Å": ["0.0000 3.0398 0.0000", "-1.3888 0.0000 5.6410", "6.1283 -1.5199 0.0022"], "supercell_matrices": {"80 sites": [[-1, 1, -1], [2, 0, -1], [-3, -1, -1]]}}, "run_times": ["r²SCAN relaxation, force constants and local modes, in VASP, in the small cell (80 atoms): 1,754 s on 16 vCPUs (AMD EPYC).", "HSE06 relaxation and displacements, in VASP, in the small cell (80 atoms): 3,445 s on 32 vCPUs (AMD EPYC).", "PBEsol relaxation and displacements, in VASP, in the small cell (80 atoms): 453 s on 16 vCPUs (Intel Xeon).", "RPBE relaxation and displacements, in VASP, in the small cell (80 atoms): 578 s on 16 vCPUs (AMD EPYC).", "r²SCAN single point at another spin, in VASP, in the small cell (80 atoms): 351 s on 16 vCPUs (Intel Xeon)."]}